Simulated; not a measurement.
{"formula": "Ag2B2Se3S", "space_group": "C2", "property": "surface energy and band edges", "of": {"face": "(1 1 0)", "terminations": ["S, with B at 0.19 Å beneath it as cut", "Ag, with Se at 0.68 Å beneath it as cut"]}, "method": {"name": "r²SCAN on a slab", "program": "dft"}, "notes": ["The cut breaks 6.7 Ag–S (2.58 Å), 3.3 Ag–Se (2.61 Å) and 3.3 B–Se (2.09 Å) bonds per nm², for the two new faces together.", "The slab's two sides differ, so its energy and stress are their means, and any pair of numbers is in the order of the terminations.", "The slab is bare and stoichiometric. A learned potential (PET-OMat) chose its cut.", "The remaining notes are on the crystal's structure and ground state.", "r²SCAN puts Cu's and Ag's filled d levels too high, so such a compound's gap is typically 0.6 to 1.1 eV too narrow, and can close."], "caution": "Some of these results are doubtful; see the notes after them.", "values": {"mean_surface_energy_J_per_m2": null, "ionisation_energy_eV": null, "electron_affinity_eV": null}, "structure": {"cell": {"a": 10.327, "b": 5.816, "c": 5.63, "beta": 120.14}, "sites": [["Ag", "4c", 0.1112, 0, 0.8799], ["B", "4c", 0.1215, 0.4686, 0.3835], ["Se", "2a", 0, 0.6316, 0], ["Se", "4c", 0.2601, 0.2323, 0.3364], ["S", "2b", 0, 0.3084, 0.5]], "relaxed_in": "r²SCAN", "starting_structure": "a guess, made by putting other elements into a known structure and scaling its cell", "slab": {"atoms": 40, "thickness_A": 24.4, "surface_cell": {"a": 5.63, "b": 5.93, "gamma": 115.9}}}, "ground_state": {"method": "r²SCAN", "program": "dft", "energy_above_hull_meV_per_atom": 64, "magnetic_order": "none"}, "notes_on_the_results": {"notes": ["As cut, the slab has an electric field inside, from a polar cut or from charge that passes between its sides, and it wasn't relaxed. Another termination of this face needn't have one. Such a field tilts a slab's levels, and makes its energy depend on its thickness. So its figures are unreliable, and none is given as a value.", "The remaining notes are on the crystal's structure and ground state.", "The crystal's relaxation moved far from the starting structure."], "on_the_method": {"known_error": "None applies, since it gives no value."}}, "run_times": {"this_property": ["The learned potential PET-OMat, first guess at the structure, which DFT may not use (8 atoms): 8 s on 4 vCPUs (AMD EPYC).", "The learned potential PET-OMat, screening and relaxations of candidate slabs, 5 runs (at most 128 atoms): from 90 s (1 face) to 6.8 min (14 faces) on 16 vCPUs (AMD EPYC), summing to 14 min.", "r²SCAN single point, 16 runs (cell with vacuum): from 14 s (24 atoms, 16 k-points) to 57 s (80 atoms, 8 k-points) on 16 vCPUs (AMD EPYC), summing to 8.1 min.", "r²SCAN single point, 7 runs: from 10 s (8 atoms, 80 k-points) to 25 s (24 atoms, 9 k-points, cell with vacuum) on 4 vCPUs (AMD EPYC), summing to 1.9 min.", "r²SCAN relaxation in a fixed cell, 8 runs (cell with vacuum): from 16 s (24 atoms, 9 k-points, 6 steps) to 94 s (72 atoms, 6 k-points, 7 steps) on 16 vCPUs (AMD EPYC), summing to 7.0 min.", "r²SCAN single point with band energies, 4 runs (cell with vacuum): from 60 s (40 atoms, 16 k-points, bands at 38 k-points) to 3.2 min (80 atoms, 8 k-points, bands at 18 k-points) on 16 vCPUs (AMD EPYC), summing to 9.4 min.", "r²SCAN single point with band energies, 2 runs (8 atoms, bands at 1 k-point): 8 s (4×4×4 k-mesh) and 8 s (48 k-points) on 4 vCPUs (AMD EPYC).", "HSE06 single point with band energies (8 atoms, 4×4×4 k-mesh, bands at 2 k-points): 22 s on 16 vCPUs (AMD EPYC).", "HSE06 single point, 3 runs (cell with vacuum): from 42 s (24 atoms, 9 k-points) to 2.6 min (48 atoms, 6 k-points) on 16 vCPUs (AMD EPYC), summing to 5.0 min.", "Together these used 12 vCPU-hours.", "These runs were for 8 cuts of its faces together."]}}